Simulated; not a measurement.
{"material": "P2₁/c La₂Si₂O₇(011) on C2/c LaNbO₄(010)", "family": "junctions of semiconductors and insulators", "design": {"substrate": "LaNbO4", "film": "La2Si2O7", "fit": 1}, "method": "One abrupt interface between two stoichiometric slabs in vacuum, at 0 K, with the film strained to the substrate. Indices are on the axes of each space group's standard setting. Each crystal was relaxed beforehand in r²SCAN+rVV10 in VASP. The learned potential PET-MAD ranked its faces and endings, and with D3 chose the arrangement, and but for magnetic metals and some other magnets set the film's thinning and inner displacements and each slab's far face, which DFT holds as they are. r²SCAN+rVV10 in our DFT code (PAW, 480 eV, dipole correction) relaxed up to 6 Å on each side of the interface, and the same atoms of each slab alone, for up to three pairs of endings. The values are those of the pair with the highest work of separation less the cost of its two cuts, which is the potential's less what the bare slabs gain in DFT. Band edges are those of the unstrained bulk crystals in HSE06, plus any spin–orbit shift from r²SCAN in VASP, lined up by the atoms' potentials in each slab's middle, and followed to the interface along any field there.", "check_against_measurements": {"summary": "The valence offsets were compared with published measurements on 103 pairs, whatever face was measured, and the conduction offsets on 40, many of them derived from measured gaps. They were 0.91 and 0.93 eV off (root mean square). Half of the valence offsets were within 0.38 eV, but 19 missed by over 1 eV, and the worst by 3.9 eV. Sorted afterwards, those with a face that is said to be made neutral by a partly filled plane, or with a warning of a field, did no better than predicting no change, and those with a gap of over 6 eV were about 1.2 eV off. The work and the dipole are unchecked. About a fifth of the library was added after this comparison: most of its magnets, ordered alloys and semimetals, every crystal of over 24 atoms, and those with Pr, Nd or a noble gas.", "properties": {"valence offset": {"bar": "missed, with a mean error in a change of 0.92 eV, against a bar of 0.35 and 1.76 for predicting no change", "least_change_taken_as_resolved": "0.95 eV"}, "conduction offset": {"bar": "missed, with a mean error in a change of 0.70 eV, against a bar of 0.35 and 1.42 for predicting no change", "least_change_taken_as_resolved": "0.95 eV"}}}, "known_limit": "Our DFT code often warns that a k-mesh, which is shifted off Γ, lacks the crystal's symmetry. For 107 bulk crystals with that warning, the HSE06 gaps were within 0.1 eV of VASP's. Its effect on the slabs is untested.", "warnings": ["Only those faces of La₂Si₂O₇ that have small cells were tried, so it may have one of lower energy.", "Nothing tests how far the two crystals would react in time, or whether this interface could be grown. Other faces, endings or oxygen contents can give very different values."], "caution": "Some of these results are doubtful; see the notes after them.", "substrate": {"formula": "LaNbO4", "space_group": "C2/c", "lattice_lengths_A": [7.321, 11.467, 5.193], "face": "(010)", "cells_in_the_ending": 1, "outer_planes_before_relaxing": "O₂, La at 0.9 Å, Nb at 1.2 Å, O₂ at 2.0 Å", "on_the_relaxed_bare_face": "each element's outermost atom lies at a depth of 0.0 Å for O, 0.9 Å for La and 1.1 Å for Nb", "hse06_gap_eV": 5.26, "r2scan_rvv10_gap_without_spin_orbit_coupling_eV": 4.21, "spin_orbit_coupling_included": true, "bare_ionisation_energy_eV": 7.89, "bare_electron_affinity_eV": 2.63}, "film": {"formula": "La2Si2O7", "space_group": "P2_1/c", "lattice_lengths_A": [5.424, 8.746, 14.177], "face": "(011)", "cells_in_the_ending": 1, "outer_planes_before_relaxing": "La, La at 0.4 Å, O₂ at 0.9 Å, O₃ at 1.4 Å (the cut goes through a plane of La₂O, and leaves it partly filled, with La)", "on_the_relaxed_bare_face": "each element's outermost atom lies at a depth of 0.0 Å for La, 0.1 Å for O and 1.2 Å for Si", "note": "The lattice lengths are the unstrained crystal's, and the bare levels the strained film's.", "hse06_gap_eV": 6.95, "r2scan_rvv10_gap_without_spin_orbit_coupling_eV": 5.57, "spin_orbit_coupling_included": true, "bare_ionisation_energy_eV": 5.17, "bare_electron_affinity_eV": -1.78}, "fit": "1 cell of La₂Si₂O₇(011) on 3 of LaNbO₄(010), with [100] along [101], in 86.3 Å² and 276 atoms; the film is strained by +4.4% and −3.4% in the plane and −0.1% along its normal", "values": {"valence_offset_eV": 0.47, "conduction_offset_eV": 2.15, "work_of_separation_J_per_m2": 1.14, "shortest_distance_across_A": 2.32, "interface_dipole_eV": -2.25, "alignment": "staggered (type II), with the lower conduction edge in LaNbO₄ and the higher valence edge in La₂Si₂O₇"}, "standard_errors": {}, "definitions": {"valence_offset_eV": "The film's valence edge less the substrate's.", "conduction_offset_eV": "The film's conduction edge less the substrate's.", "work_of_separation_J_per_m2": "The energy to part the interface into two relaxed slabs, with the film still strained.", "shortest_distance_across_A": "The shortest distance between an atom of the substrate and one of the film.", "interface_dipole_eV": "How far joining raises the film's levels against the substrate's, from where a common vacuum level puts them."}, "search": ["the learned potential PET-MAD, with D3's dispersion, relaxed 32 placings, and has a work of separation of 1.16 J/m² for this one", "LaNbO₄ ends, before relaxing and in one cell of its face, in O₂, La at 0.9 Å, Nb at 1.2 Å, O₂ at 2.0 Å", "La₂Si₂O₇ ends, before relaxing and in one cell of its face, in La, La at 0.4 Å, O₂ at 0.9 Å, O₃ at 1.4 Å (the cut goes through a plane of La₂O, and leaves it partly filled, with La)"], "other_endings": [], "bonding": "shortest distance across 2.32 Å (La–O, the film's atom first); contacts within 1.17 times their covalent radii and 0.7 Å of both atoms' shortest: La–O 7.0 per nm² at 2.32–2.94 Å, O–La 4.6 per nm² at 2.50–2.65 Å, Si–La 1.2 per nm² at 3.25 Å", "structure": {"cell_A": [[0.408, 5.542, 0.0], [-15.578, 0.0, 0.0], [0.0, 0.0, 57.6]], "symbols": "O O La Nb O O O O Nb La O O O O La Nb O O O O Nb La O O O O La Nb O O O O Nb La O O O O La Nb O O O O Nb La O O O O La Nb O O O O Nb La O O O O La Nb O O O O Nb La O O O O La Nb O O O O Nb La O O O O La Nb O O O O Nb La O O O O La Nb O O O O Nb La O O O O La Nb O O O O Nb La O O O O La Nb O O O O Nb La O O O O La Nb O O O O Nb La O O La La O O O O O La O Si O O Si O Si Si O O O La O O O O La O O O Si Si O Si O O Si O La O O O O O La La La La O O O O O La O Si O O Si O Si Si O O O La O O O O La O O O Si Si O Si O O Si O La O O O O O La La La La O O O O O La O Si O O Si O Si Si O O O La O O O O La O O O Si Si O Si O O Si O La O O O O O La La", "substrate_atoms": 144, "positions_from_the_learned_potential_A": [[-5.12, 4.47, 6.74], [-7.45, 1.09, 6.74], [-8.89, 2.78, 7.62], [-6.49, 0.01, 7.85], [-7.32, 4.28, 8.65], [-5.24, 1.27, 8.65], [-7.92, 1.34, 9.46], [-9.84, 4.21, 9.46], [-9.09, 0.0, 10.22], [-6.29, 2.77, 10.54], [-10.27, 0.82, 11.38], [-7.5, 4.72, 11.39], [-7.71, 1.94, 12.42], [-10.06, 3.6, 12.42], [-6.49, 0.0, 13.29], [-8.88, 2.77, 13.59], [-10.02, 1.46, 14.41], [-7.75, 4.08, 14.41], [-5.15, 4.08, 15.15], [-7.42, 1.46, 15.15], [-6.29, 2.77, 15.97], [-8.68, 5.54, 16.27], [-7.46, 3.6, 17.13], [-5.11, 1.94, 17.13], [-4.91, 4.71, 18.16], [-7.67, 0.83, 18.16], [-8.88, 2.77, 19.02], [-6.49, 0.0, 19.32], [-7.22, 4.23, 20.14], [-5.36, 1.31, 20.14], [-7.95, 1.31, 20.88], [-9.81, 4.23, 20.88], [-8.68, 5.54, 21.7], [-6.29, 2.77, 22.0], [-10.26, 0.83, 22.87], [-7.5, 4.71, 22.87], [-7.74, 1.95, 23.86], [-10.06, 3.61, 23.88], [-6.08, 5.54, 24.69], [-8.89, 2.77, 25.04], [-10.19, 1.56, 25.83], [-7.61, 4.0, 25.84], [-5.0, 4.05, 26.56], [-7.71, 1.46, 26.49], [-6.36, 2.78, 27.09], [-8.99, 0.1, 28.02], [-7.13, 3.71, 28.5], [-5.7, 1.5, 28.3], [0.07, 4.47, 6.74], [-2.26, 1.09, 6.74], [-3.69, 2.78, 7.62], [-1.3, 0.01, 7.85], [-2.13, 4.28, 8.65], [-0.05, 1.27, 8.65], [-2.73, 1.34, 9.46], [-4.65, 4.21, 9.46], [-3.89, 0.0, 10.22], [-1.09, 2.77, 10.54], [-5.08, 0.82, 11.38], [-2.31, 4.72, 11.39], [-2.51, 1.94, 12.42], [-4.87, 3.6, 12.42], [-1.3, 0.0, 13.29], [-3.69, 2.77, 13.59], [-4.82, 1.46, 14.41], [-2.56, 4.08, 14.41], [0.04, 4.08, 15.15], [-2.23, 1.46, 15.15], [-1.09, 2.77, 15.97], [-3.49, 5.54, 16.27], [-2.27, 3.6, 17.13], [0.08, 1.94, 17.13], [0.29, 4.71, 18.16], [-2.48, 0.83, 18.16], [-3.69, 2.77, 19.02], [-1.3, 0.0, 19.32], [-2.02, 4.23, 20.14], [-0.16, 1.31, 20.14], [-2.76, 1.31, 20.88], [-4.62, 4.23, 20.88], [-3.49, 5.54, 21.7], [-1.09, 2.77, 22.0], [-5.07, 0.83, 22.87], [-2.31, 4.71, 22.87], [-2.51, 1.93, 23.89], [-4.83, 3.61, 23.88], [-1.26, 0.0, 24.78], [-3.65, 2.78, 25.06], [-4.98, 1.54, 25.79], [-2.44, 4.06, 25.87], [0.29, 4.0, 26.75], [-2.46, 1.54, 26.55], [-1.09, 2.73, 27.32], [-3.49, 5.5, 27.79], [-1.9, 3.85, 28.56], [-0.56, 1.5, 28.58], [-10.31, 4.47, 6.74], [-12.64, 1.09, 6.74], [-14.08, 2.78, 7.62], [-11.69, 0.01, 7.85], [-12.52, 4.28, 8.65], [-10.44, 1.27, 8.65], [-13.11, 1.34, 9.46], [-15.03, 4.21, 9.46], [-14.28, 0.0, 10.22], [-11.48, 2.77, 10.54], [-15.46, 0.82, 11.38], [-12.69, 4.72, 11.39], [-12.9, 1.94, 12.42], [-15.25, 3.6, 12.42], [-11.68, 0.0, 13.29], [-14.08, 2.77, 13.59], [-15.21, 1.46, 14.41], [-12.94, 4.08, 14.41], [-10.34, 4.08, 15.15], [-12.61, 1.46, 15.15], [-11.48, 2.77, 15.97], [-13.87, 5.54, 16.27], [-12.66, 3.6, 17.13], [-10.3, 1.94, 17.13], [-10.1, 4.71, 18.16], [-12.86, 0.83, 18.16], [-14.08, 2.77, 19.02], [-11.68, 0.0, 19.32], [-12.41, 4.23, 20.14], [-10.55, 1.31, 20.14], [-13.15, 1.31, 20.88], [-15.01, 4.23, 20.88], [-13.87, 5.54, 21.7], [-11.48, 2.77, 22.0], [-15.46, 0.83, 22.87], [-12.69, 4.71, 22.87], [-12.96, 1.9, 23.9], [-15.28, 3.57, 23.98], [-11.29, 5.54, 24.74], [-14.08, 2.73, 25.12], [-15.32, 1.47, 25.98], [-12.77, 3.97, 25.76], [-10.12, 4.11, 26.63], [-12.78, 1.42, 26.62], [-11.43, 2.76, 27.14], [-14.28, 0.1, 28.05], [-12.49, 3.75, 28.32], [-10.63, 1.82, 28.53], [-13.77, 5.44, 50.86], [-8.29, 0.1, 50.7], [0.06, 3.94, 50.69], [-0.38, 1.27, 50.35], [-7.75, 2.36, 50.5], [-5.88, 5.31, 50.1], [-12.8, 1.48, 50.09], [-2.04, 5.38, 49.69], [-9.38, 4.18, 49.53], [-0.24, 2.73, 49.62], [-12.57, 4.13, 49.47], [-9.75, 1.4, 49.32], [-8.76, 2.7, 49.28], [-4.29, 1.27, 49.05], [-12.98, 2.64, 48.95], [-5.32, 0.04, 48.85], [-1.58, 3.16, 48.86], [-3.91, 4.31, 48.67], [-14.57, 2.65, 48.57], [-10.81, 5.51, 48.1], [-8.12, 2.7, 47.75], [-12.16, 2.2, 47.64], [-2.05, 0.5, 47.64], [-6.24, 0.16, 47.5], [-3.21, 2.69, 47.12], [-14.98, 5.39, 46.59], [-10.0, 4.06, 46.41], [-12.4, 5.01, 46.36], [-8.95, 2.82, 46.36], [-1.38, 0.05, 46.24], [-9.83, 1.47, 46.02], [-5.75, 0.06, 45.97], [-4.61, 1.23, 45.65], [-1.65, 4.27, 45.6], [-13.73, 5.39, 45.57], [-4.66, 4.18, 45.54], [-12.0, 2.76, 45.4], [-1.59, 1.31, 45.24], [-8.04, 3.25, 45.09], [-6.95, 0.4, 44.97], [-13.91, 1.22, 44.71], [-13.92, 4.19, 44.45], [-8.81, 5.47, 44.22], [-6.11, 2.68, 44.12], [-3.01, 5.53, 43.82], [-0.31, 2.72, 43.72], [-10.78, 4.0, 43.49], [-11.19, 1.43, 43.22], [-2.58, 2.24, 42.96], [-1.08, 4.94, 42.84], [-7.95, 1.35, 42.7], [-12.7, 5.43, 42.54], [-4.46, 4.02, 42.4], [-10.96, 2.8, 42.36], [-7.46, 3.93, 42.34], [-4.92, 1.43, 42.29], [-3.79, 2.59, 41.96], [-15.22, 1.14, 41.97], [-8.13, 2.59, 41.67], [-0.14, 5.37, 41.61], [-12.26, 3.21, 41.51], [-14.74, 4.09, 41.46], [-9.71, 2.8, 41.34], [-6.07, 5.46, 40.92], [-3.34, 2.54, 40.41], [-7.38, 2.12, 40.33], [-12.94, 0.5, 40.34], [-1.41, 0.08, 40.25], [-13.85, 2.71, 39.74], [-10.21, 5.38, 39.31], [-5.17, 4.08, 39.2], [-7.66, 4.95, 39.15], [-4.2, 2.8, 39.05], [-12.19, 0.03, 38.99], [-5.11, 1.49, 38.69], [-0.96, 0.03, 38.7], [-15.41, 1.2, 38.37], [-12.45, 4.24, 38.32], [-8.95, 5.36, 38.3], [0.12, 4.15, 38.27], [-7.22, 2.73, 38.12], [-12.39, 1.28, 37.96], [-3.26, 3.22, 37.82], [-2.17, 0.37, 37.7], [-9.13, 1.19, 37.43], [-9.14, 4.16, 37.17], [-4.03, 5.44, 36.94], [-1.32, 2.65, 36.85], [-13.81, 5.5, 36.54], [-11.1, 2.69, 36.44], [-6.0, 3.97, 36.21], [-6.4, 1.4, 35.94], [-13.37, 2.21, 35.68], [-11.88, 4.91, 35.57], [-3.16, 1.32, 35.42], [-7.92, 5.4, 35.26], [-15.25, 3.99, 35.12], [-6.2, 2.77, 35.11], [-2.71, 3.85, 35.01], [-0.1, 1.41, 35.0], [-14.56, 2.58, 34.67], [-10.52, 1.19, 34.63], [-3.4, 2.52, 34.33], [-10.98, 5.38, 34.32], [-7.58, 3.15, 34.4], [-9.89, 4.18, 34.28], [-5.0, 2.77, 34.04], [-1.22, 5.45, 33.59], [-13.98, 2.5, 33.14], [-2.84, 1.96, 32.94], [-8.06, 0.54, 32.97], [-11.87, 5.38, 32.96], [-9.17, 2.69, 32.66], [-5.87, 0.21, 31.64], [-0.52, 3.73, 32.21], [-3.01, 4.67, 32.05], [-15.07, 2.52, 31.9], [-7.12, 5.47, 31.58], [-0.41, 1.19, 31.81], [-11.62, 0.02, 31.45], [-10.71, 1.34, 31.54], [-7.41, 3.9, 31.47], [-4.02, 5.26, 31.01], [-10.37, 4.21, 31.13], [-2.13, 2.68, 30.82], [-7.97, 0.81, 30.28], [-14.4, 2.85, 30.48], [-12.76, 0.25, 30.31], [-3.87, 1.02, 30.18], [-4.34, 4.12, 29.88], [-12.18, 2.8, 30.42], [-5.99, 2.45, 30.4]], "relaxed_positions_A": [[-5.12, 4.47, 6.74], [-7.45, 1.09, 6.74], [-8.89, 2.78, 7.62], [-6.49, 0.01, 7.85], [-7.32, 4.28, 8.65], [-5.24, 1.27, 8.65], [-7.92, 1.34, 9.46], [-9.84, 4.21, 9.46], [-9.09, 0.0, 10.22], [-6.29, 2.77, 10.54], [-10.27, 0.82, 11.38], [-7.5, 4.72, 11.39], [-7.71, 1.94, 12.42], [-10.06, 3.6, 12.42], [-6.49, 0.0, 13.29], [-8.88, 2.77, 13.59], [-10.02, 1.46, 14.41], [-7.75, 4.08, 14.41], [-5.15, 4.08, 15.15], [-7.42, 1.46, 15.15], [-6.29, 2.77, 15.97], [-8.68, 5.54, 16.27], [-7.46, 3.6, 17.13], [-5.11, 1.94, 17.13], [-4.91, 4.71, 18.16], [-7.67, 0.83, 18.16], [-8.88, 2.77, 19.02], [-6.49, 0.0, 19.32], [-7.22, 4.23, 20.14], [-5.36, 1.31, 20.14], [-7.95, 1.31, 20.88], [-9.81, 4.23, 20.88], [-8.68, 5.54, 21.7], [-6.29, 2.77, 22.0], [-10.26, 0.83, 22.87], [-7.5, 4.71, 22.87], [-7.75, 1.93, 23.84], [-10.05, 3.64, 23.86], [-6.08, 5.54, 24.71], [-8.9, 2.77, 25.03], [-10.23, 1.6, 25.8], [-7.58, 3.98, 25.81], [-4.99, 4.06, 26.58], [-7.74, 1.46, 26.5], [-6.37, 2.78, 27.08], [-8.96, 0.13, 28.1], [-7.14, 3.71, 28.5], [-5.74, 1.47, 28.28], [0.07, 4.47, 6.74], [-2.26, 1.09, 6.74], [-3.69, 2.78, 7.62], [-1.3, 0.01, 7.85], [-2.13, 4.28, 8.65], [-0.05, 1.27, 8.65], [-2.73, 1.34, 9.46], [-4.65, 4.21, 9.46], [-3.89, 0.0, 10.22], [-1.09, 2.77, 10.54], [-5.08, 0.82, 11.38], [-2.31, 4.72, 11.39], [-2.51, 1.94, 12.42], [-4.87, 3.6, 12.42], [-1.3, 0.0, 13.29], [-3.69, 2.77, 13.59], [-4.82, 1.46, 14.41], [-2.56, 4.08, 14.41], [0.04, 4.08, 15.15], [-2.23, 1.46, 15.15], [-1.09, 2.77, 15.97], [-3.49, 5.54, 16.27], [-2.27, 3.6, 17.13], [0.08, 1.94, 17.13], [0.29, 4.71, 18.16], [-2.48, 0.83, 18.16], [-3.69, 2.77, 19.02], [-1.3, 0.0, 19.32], [-2.02, 4.23, 20.14], [-0.16, 1.31, 20.14], [-2.76, 1.31, 20.88], [-4.62, 4.23, 20.88], [-3.49, 5.54, 21.7], [-1.09, 2.77, 22.0], [-5.07, 0.83, 22.87], [-2.31, 4.71, 22.87], [-2.51, 1.93, 23.89], [-4.82, 3.62, 23.88], [-1.26, 0.01, 24.8], [-3.65, 2.79, 25.07], [-5.0, 1.57, 25.78], [-2.41, 4.06, 25.88], [0.32, 4.01, 26.77], [-2.49, 1.56, 26.57], [-1.09, 2.76, 27.33], [-3.49, 5.51, 27.82], [-1.88, 3.89, 28.58], [-0.61, 1.51, 28.59], [-10.31, 4.47, 6.74], [-12.64, 1.09, 6.74], [-14.08, 2.78, 7.62], [-11.69, 0.01, 7.85], [-12.52, 4.28, 8.65], [-10.44, 1.27, 8.65], [-13.11, 1.34, 9.46], [-15.03, 4.21, 9.46], [-14.28, 0.0, 10.22], [-11.48, 2.77, 10.54], [-15.46, 0.82, 11.38], [-12.69, 4.72, 11.39], [-12.9, 1.94, 12.42], [-15.25, 3.6, 12.42], [-11.68, 0.0, 13.29], [-14.08, 2.77, 13.59], [-15.21, 1.46, 14.41], [-12.94, 4.08, 14.41], [-10.34, 4.08, 15.15], [-12.61, 1.46, 15.15], [-11.48, 2.77, 15.97], [-13.87, 5.54, 16.27], [-12.66, 3.6, 17.13], [-10.3, 1.94, 17.13], [-10.1, 4.71, 18.16], [-12.86, 0.83, 18.16], [-14.08, 2.77, 19.02], [-11.68, 0.0, 19.32], [-12.41, 4.23, 20.14], [-10.55, 1.31, 20.14], [-13.15, 1.31, 20.88], [-15.01, 4.23, 20.88], [-13.87, 5.54, 21.7], [-11.48, 2.77, 22.0], [-15.46, 0.83, 22.87], [-12.69, 4.71, 22.87], [-12.98, 1.88, 23.9], [-15.27, 3.58, 23.98], [-11.3, 5.54, 24.77], [-14.09, 2.72, 25.14], [-15.35, 1.49, 25.99], [-12.72, 3.92, 25.74], [-10.09, 4.11, 26.63], [-12.81, 1.42, 26.66], [-11.43, 2.78, 27.13], [-14.28, 0.15, 28.2], [-12.46, 3.8, 28.32], [-10.64, 1.82, 28.53], [-13.76, 5.44, 50.88], [-8.27, 0.1, 50.72], [0.07, 3.94, 50.71], [-0.37, 1.27, 50.37], [-7.74, 2.36, 50.52], [-5.87, 5.31, 50.12], [-12.78, 1.48, 50.11], [-2.03, 5.38, 49.71], [-9.37, 4.18, 49.55], [-0.22, 2.73, 49.64], [-12.56, 4.13, 49.48], [-9.74, 1.4, 49.34], [-8.74, 2.7, 49.3], [-4.27, 1.27, 49.07], [-12.97, 2.64, 48.97], [-5.31, 0.04, 48.87], [-1.56, 3.16, 48.88], [-3.9, 4.31, 48.69], [-14.56, 2.65, 48.59], [-10.8, 5.51, 48.12], [-8.11, 2.7, 47.77], [-12.15, 2.2, 47.66], [-2.04, 0.5, 47.66], [-6.23, 0.16, 47.52], [-3.19, 2.69, 47.14], [-14.96, 5.39, 46.61], [-9.98, 4.06, 46.43], [-12.38, 5.01, 46.38], [-8.94, 2.82, 46.38], [-1.36, 0.05, 46.26], [-9.82, 1.47, 46.04], [-5.73, 0.06, 45.99], [-4.6, 1.23, 45.67], [-1.64, 4.27, 45.62], [-13.72, 5.39, 45.59], [-4.65, 4.18, 45.56], [-11.98, 2.76, 45.42], [-1.58, 1.31, 45.26], [-8.02, 3.25, 45.11], [-6.94, 0.4, 44.99], [-13.9, 1.22, 44.73], [-13.91, 4.19, 44.47], [-8.8, 5.47, 44.24], [-6.09, 2.68, 44.14], [-3.0, 5.53, 43.83], [-0.29, 2.72, 43.74], [-10.77, 4.0, 43.51], [-11.17, 1.43, 43.24], [-2.56, 2.24, 42.98], [-1.07, 4.94, 42.86], [-7.93, 1.35, 42.72], [-12.69, 5.43, 42.56], [-4.44, 4.02, 42.42], [-10.95, 2.8, 42.38], [-7.45, 3.93, 42.36], [-4.9, 1.43, 42.31], [-3.78, 2.59, 41.98], [-15.2, 1.14, 41.99], [-8.12, 2.59, 41.69], [-0.12, 5.37, 41.63], [-12.25, 3.21, 41.53], [-14.73, 4.09, 41.48], [-9.69, 2.8, 41.36], [-6.05, 5.46, 40.94], [-3.33, 2.54, 40.43], [-7.36, 2.12, 40.35], [-12.93, 0.5, 40.35], [-1.39, 0.08, 40.27], [-13.84, 2.71, 39.75], [-10.2, 5.38, 39.33], [-5.16, 4.08, 39.22], [-7.64, 4.95, 39.17], [-4.19, 2.8, 39.07], [-12.18, 0.03, 39.01], [-5.1, 1.49, 38.71], [-0.94, 0.03, 38.72], [-15.4, 1.2, 38.39], [-12.44, 4.24, 38.34], [-8.94, 5.36, 38.32], [0.14, 4.15, 38.29], [-7.2, 2.73, 38.14], [-12.37, 1.28, 37.98], [-3.24, 3.22, 37.84], [-2.16, 0.37, 37.72], [-9.12, 1.19, 37.45], [-9.13, 4.16, 37.19], [-4.02, 5.44, 36.96], [-1.31, 2.65, 36.86], [-13.8, 5.5, 36.56], [-11.09, 2.69, 36.46], [-5.98, 3.97, 36.23], [-6.39, 1.4, 35.96], [-13.36, 2.21, 35.7], [-11.86, 4.91, 35.59], [-3.15, 1.32, 35.44], [-7.91, 5.4, 35.28], [-15.24, 3.99, 35.14], [-6.18, 2.77, 35.13], [-2.69, 3.84, 35.01], [-0.09, 1.4, 35.01], [-14.55, 2.58, 34.69], [-10.5, 1.19, 34.63], [-3.38, 2.52, 34.35], [-10.97, 5.38, 34.34], [-7.56, 3.15, 34.41], [-9.88, 4.18, 34.29], [-4.98, 2.77, 34.06], [-1.2, 5.43, 33.61], [-13.97, 2.5, 33.15], [-2.82, 1.95, 32.95], [-8.05, 0.53, 32.98], [-11.87, 5.4, 32.98], [-9.16, 2.69, 32.69], [-5.85, 0.22, 31.65], [-0.48, 3.74, 32.17], [-2.98, 4.66, 32.05], [-15.04, 2.5, 31.9], [-7.1, 5.46, 31.6], [-0.4, 1.19, 31.81], [-11.62, 0.03, 31.47], [-10.72, 1.36, 31.55], [-7.38, 3.89, 31.48], [-4.0, 5.26, 31.01], [-10.36, 4.23, 31.16], [-2.12, 2.67, 30.84], [-7.96, 0.79, 30.29], [-14.35, 2.8, 30.46], [-12.77, 0.24, 30.33], [-3.86, 1.01, 30.17], [-4.33, 4.1, 29.9], [-12.14, 2.83, 30.4], [-5.98, 2.43, 30.38]], "largest_force_eV_per_A": 0.024}, "notes_on_the_results": {"warnings": ["Alone, the slab of La₂Si₂O₇ has states deep in its gap, as a face that isn't fully reconstructed does. Its bare levels, the dipole and the work may therefore be far from a real surface's, and so may the line-up where the crystals hardly bond.", "The joined cell has rearranged, moving an atom of La in La₂Si₂O₇ by 1.3 Å, and another search could end elsewhere."]}, "run_times": ["structure search with the learned potential PET-MAD and D3 (276 atoms): 829 s on 16 vCPUs (AMD EPYC).", "r²SCAN+rVV10 potentials and edges of a bulk crystal in our DFT code, 2 runs (12 to 44 atoms): 7 to 11 s each on 16 vCPUs (AMD EPYC).", "HSE06 band edges of a bulk crystal in our DFT code (12 atoms): 18 s on 16 vCPUs (Intel Xeon).", "HSE06 band edges of a bulk crystal in our DFT code (44 atoms): 19 s on 60 vCPUs (AMD EPYC).", "r²SCAN+rVV10 relaxation of a slab in our DFT code, 3 runs (132 to 276 atoms): 151 to 2,033 s each on 16 vCPUs (AMD EPYC, Intel Xeon).", "r²SCAN+rVV10 single point of a slab in our DFT code, 3 runs (132 to 276 atoms): 66 to 514 s each on 16 vCPUs (AMD EPYC)."]}